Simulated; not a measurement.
{"material": "amorphous Si₇₈Al₈La₈Ti₆ oxide", "family": "silicate, aluminate and oxynitride glasses", "design": {"Al": 8, "Mg": 0, "Sr": 0, "La": 8, "Y": 0, "Sc": 0, "Ta": 0, "Ti": 6, "nitrogen": 0}, "nominal_atomic_percent": {"Si": 26.71, "Al": 2.74, "La": 2.74, "Ti": 2.06, "O": 65.75}, "method": "One small cell of this glass, which a learned potential quenched from the melt. r²SCAN in the DFT code relaxed the atoms without spin, in a cell whose volume the potential had set, and HSE06 was run on the result. A gap lies between a cell's highest filled and lowest empty levels at Γ, so tail and defect states count. The formation energy is from the elements' crystals and O₂ and N₂ molecules, with no correction. The quench is many orders of magnitude faster than any real melt's, and the glass has no hydrogen or pores, so a deposited film may be denser or lighter. This composition may crystallise or unmix when it is really melted.", "check_against_measurements": "None of these values has been checked against measurements.", "atoms_in_the_cell": {"Al": 2, "La": 2, "O": 52, "Si": 21, "Ti": 2}, "shows_crystalline_order": false, "formation_energy_ev_per_atom": -3.012, "r2scan_gap_ev": 4.057, "hse06_gap_ev": 5.385, "relaxation": {"converged": true, "steps": 12, "energy_change_ev": -0.15, "largest_force_left_ev_per_angstrom": 0.041}, "structure_from_the_learned_potential": {"cubic_cell_side_angstrom": 10.598, "positions_angstrom": {"Al": [[1.46, 9.257, 9.984], [6.149, 1.267, 4.114]], "La": [[2.977, 10.457, 4.83], [8.413, 2.566, 8.938]], "O": [[7.137, 9.399, 5.439], [2.784, 10.352, 9.53], [10.137, 3.041, 4.222], [9.487, 5.54, 3.762], [7.89, 1.15, 4.335], [1.317, 3.169, 8.958], [6.894, 0.699, 7.378], [1.665, 4.943, 0.262], [6.139, 8.708, 7.65], [4.087, 6.953, 6.984], [4.505, 1.393, 8.167], [6.018, 3.513, 0.777], [5.424, 10.289, 3.666], [1.88, 7.671, 10.565], [0.946, 2.362, 0.849], [1.466, 3.574, 5.974], [0.701, 10.248, 0.576], [1.756, 4.318, 3.452], [8.666, 9.448, 7.651], [7.968, 5.143, 7.338], [3.672, 5.714, 4.516], [10.252, 7.895, 6.266], [6.796, 7.966, 3.276], [8.372, 6.85, 1.74], [1.672, 1.652, 4.174], [5.085, 1.361, 5.569], [7.816, 3.926, 5.079], [3.398, 3.024, 10.584], [8.21, 3.568, 2.487], [0.206, 6.487, 1.642], [6.235, 3.23, 7.101], [4.848, 8.055, 4.89], [9.344, 1.315, 10.423], [10.279, 10.237, 5.024], [4.533, 5.378, 10.294], [2.689, 6.496, 2.187], [6.744, 6.429, 9.252], [2.174, 0.936, 7.105], [8.71, 4.652, 9.715], [5.845, 2.694, 3.239], [3.774, 9.57, 7.261], [6.395, 5.363, 2.692], [9.921, 0.897, 2.359], [9.946, 8.055, 3.62], [1.733, 8.666, 4.737], [5.927, 5.625, 5.755], [5.849, 7.292, 0.962], [4.503, 7.845, 9.376], [9.248, 7.062, 8.572], [0.508, 8.985, 8.551], [9.9, 2.127, 7.213], [4.005, 4.328, 2.161]], "Si": [[5.622, 1.701, 7.037], [6.941, 4.515, 6.291], [1.791, 3.37, 10.501], [6.827, 6.836, 2.148], [1.629, 6.445, 0.928], [6.082, 8.944, 4.294], [0.136, 8.657, 4.914], [9.875, 8.345, 7.79], [5.416, 6.724, 10.115], [3.27, 0.297, 8.147], [10.551, 1.022, 0.844], [4.463, 4.051, 0.625], [4.614, 6.543, 5.504], [8.207, 5.861, 8.809], [8.883, 4.072, 3.88], [9.672, 6.772, 2.703], [7.228, 9.701, 7.029], [1.228, 3.167, 4.421], [3.053, 5.231, 3.103], [6.584, 3.761, 2.314], [4.594, 8.25, 7.829]], "Ti": [[9.621, 1.049, 4.083], [1.017, 2.434, 7.337]]}}, "structure_relaxed_by_dft": {"cubic_cell_side_angstrom": 10.598, "positions_angstrom": {"Al": [[1.454, 9.264, 9.994], [6.204, 1.259, 4.115]], "La": [[2.925, 10.454, 4.856], [8.604, 2.535, 8.905]], "O": [[7.15, 9.418, 5.423], [2.756, 10.404, 9.533], [10.106, 3.11, 4.235], [9.483, 5.56, 3.687], [7.939, 1.199, 4.348], [1.187, 3.095, 9.01], [6.92, 0.669, 7.399], [1.64, 4.932, 0.269], [6.165, 8.648, 7.603], [4.055, 6.951, 6.978], [4.545, 1.388, 8.166], [5.982, 3.536, 0.784], [5.445, 10.286, 3.653], [1.919, 7.662, 10.515], [0.997, 2.328, 0.907], [1.496, 3.649, 5.986], [0.712, 10.21, 0.642], [1.756, 4.281, 3.44], [8.679, 9.437, 7.654], [7.949, 5.184, 7.334], [3.643, 5.739, 4.489], [10.243, 7.866, 6.27], [6.809, 7.944, 3.305], [8.333, 6.852, 1.693], [1.499, 1.634, 4.279], [5.135, 1.37, 5.565], [7.795, 3.998, 5.048], [3.379, 3.046, 10.539], [8.174, 3.566, 2.47], [0.162, 6.567, 1.548], [6.301, 3.202, 7.111], [4.863, 8.056, 4.905], [9.392, 1.311, 10.467], [10.226, 10.203, 5.046], [4.508, 5.403, 10.295], [2.622, 6.501, 2.18], [6.767, 6.398, 9.318], [2.237, 0.938, 7.081], [8.741, 4.621, 9.693], [5.826, 2.679, 3.238], [3.797, 9.563, 7.291], [6.378, 5.358, 2.707], [9.96, 0.894, 2.419], [9.933, 8.055, 3.599], [1.698, 8.677, 4.735], [5.86, 5.584, 5.768], [5.8, 7.299, 0.993], [4.535, 7.851, 9.364], [9.26, 7.057, 8.604], [0.497, 9.006, 8.554], [10.032, 2.064, 7.082], [3.976, 4.342, 2.143]], "Si": [[5.671, 1.682, 7.038], [6.936, 4.52, 6.301], [1.76, 3.356, 10.516], [6.802, 6.829, 2.155], [1.611, 6.455, 0.883], [6.089, 8.946, 4.294], [0.094, 8.641, 4.914], [9.883, 8.328, 7.8], [5.418, 6.73, 10.13], [3.302, 0.3, 8.156], [10.586, 1.001, 0.9], [4.436, 4.069, 0.606], [4.586, 6.545, 5.5], [8.221, 5.848, 8.824], [8.854, 4.107, 3.838], [9.65, 6.798, 2.636], [7.252, 9.685, 7.018], [1.178, 3.199, 4.466], [3.017, 5.24, 3.083], [6.551, 3.757, 2.315], [4.617, 8.234, 7.809]], "Ti": [[9.697, 1.072, 4.14], [1.096, 2.446, 7.315]]}}, "run_times": ["a learned potential's quench at 7 K/ps in LAMMPS, 4 melts to a run, 4 runs (400 atoms): 2,327 to 3,597 s each on 4 vCPUs (AMD EPYC).", "a learned potential's quench of 6 small cells in LAMMPS (79 atoms): 235 s on 4 vCPUs (AMD EPYC).", "r²SCAN relaxation, 6 runs (79 to 81 atoms): 39 to 196 s each on 16 vCPUs (AMD EPYC, Intel Xeon).", "r²SCAN single point, 6 runs (79 to 81 atoms): 7 to 14 s each on 16 vCPUs (AMD EPYC, Intel Xeon).", "HSE06 single point, 6 runs (79 to 81 atoms): 17 to 34 s each on 16 vCPUs (Intel Xeon)."]}